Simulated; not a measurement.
{"material": "P4/mmm FeNi(001) on P-1 HfZrO₄(001) [baddeleyite (001)]", "family": "metals on semiconductors and insulators", "design": {"substrate": "HfZrO4", "film": "FeNi", "fit": 1}, "method": "One abrupt interface between two stoichiometric slabs in vacuum, at 0 K, with the film strained to the substrate. Indices are on the axes of each space group's standard setting. Each crystal was relaxed beforehand in r²SCAN+rVV10 in VASP. The learned potential PET-MAD ranked its faces and endings, and with D3 chose the arrangement, and but for magnetic metals and some other magnets set the film's thinning and inner displacements and each slab's far face, which DFT holds as they are. r²SCAN+rVV10 in our DFT code (PAW, 480 eV, dipole correction) relaxed up to 6 Å on each side of the interface, and the same atoms of each slab alone, for up to three pairs of endings. The values are those of the pair with the highest work of separation less the cost of its two cuts, which is the potential's less what the bare slabs gain in DFT. Band edges are those of the unstrained bulk crystals in HSE06, plus any spin–orbit shift from r²SCAN in VASP, lined up by the atoms' potentials in each slab's middle, and followed to the interface along any field there.", "check_against_measurements": {"summary": "The barriers were compared with published measurements on 249 pairs, whatever face was measured and with a pair's two barriers related by its measured gap, and were 0.45 eV off for electrons and 0.53 for holes (root mean square), with the largest misses on wide gaps. Their differences between two substrates under one metal beat predicting none, though for electrons only narrowly without the gaps of over 5 eV, but those between two metals on one substrate didn't: they were 0.44 eV off against 0.38, though 70% of those measured at 0.2 eV or more had the right sign. The works were compared with those of 62 pairs, mostly from liquid drops on ceramics or glass and then raised by 28% (the median by which the solid metals' calculated surface energies exceed their liquids' measured surface tensions), and were 0.76 J/m² too high on average, most of all on nitrides, SiC and diamond, and their differences were worse than predicting none (1.04 against 0.54 J/m²). The dipole is unchecked. Where two metals' barriers were calculated to differ by 0.65 eV or more, the measured difference was typically a third of that, so a ranking of metals is the calculation's, and may not hold in real contacts. The 25 electron barriers that were calculated at 0.6 eV or less, with 1.5 eV or more for holes, were 0.5 eV too low on average. About a fifth of the library was added after this comparison: most of its magnets, ordered alloys and semimetals, every crystal of over 24 atoms, and those with Pr, Nd or a noble gas. Eleven electron barriers with those metals, seven of them Cr's, were then 0.77 eV off, or 0.43 without Cr on BN, which was 2.2 eV too low. Three more were stopped unfinished.", "properties": {"electron barrier": {"bar": "missed, with an error in a change of substrate of 0.63 eV, against a bar of 0.40 and 1.31 for predicting no change", "least_change_taken_as_resolved": "0.65 eV"}, "hole barrier": {"bar": "missed, with an error in a change of substrate of 0.80 eV, against a bar of 0.40 and 1.71 for predicting no change", "least_change_taken_as_resolved": "0.8 eV"}}, "failed": {"a barrier's change between two metals on one substrate": "an error of 0.44 eV, against a bar of 0.40 and 0.38 for predicting no change", "work of separation": "an error in a change of 1.04 J/m², against a bar of 0.45 and 0.54 for predicting no change"}}, "known_limit": "Against measurements of liquid metals on crystals with a gap, this method's works of separation did worse than predicting no change. They are those of ideal, clean faces, and can be many times the measured ones, above all on diamond, SiC and nitrides.", "warnings": ["r²SCAN often makes a magnetic metal's moments too large, as it may FeNi's.", "HfZrO₄ is a small ordered cell, which stands for a crystal whose mixed atoms are usually disordered. Its gap and band edges may differ from a random one's by a few tenths of an eV.", "Nothing tests how far the two crystals would react in time, or whether this interface could be grown. Other faces, endings or oxygen contents can give very different values."], "caution": "Some of these results are doubtful; see the notes after them.", "substrate": {"formula": "HfZrO4", "space_group": "P-1", "lattice_lengths_A": [5.118, 5.194, 5.295], "face": "(001)", "cells_in_the_ending": 1, "outer_planes_before_relaxing": "O, ZrO at 0.8 Å, HfO at 1.6 Å, O₂ at 2.5 Å (the cut goes through a plane of O₂, and leaves it partly filled, with O)", "on_the_relaxed_bare_face": "each element's outermost atom lies at a depth of 0.0 Å for O, 0.9 Å for Zr and 1.2 Å for Hf", "hse06_gap_eV": 5.37, "r2scan_rvv10_gap_without_spin_orbit_coupling_eV": 4.29, "spin_orbit_coupling_included": true, "bare_ionisation_energy_eV": 8.29, "bare_electron_affinity_eV": 2.93}, "film": {"formula": "FeNi", "space_group": "P4/mmm", "lattice_lengths_A": [2.498, 2.498, 3.536], "face": "(001)", "cells_in_the_ending": 1, "outer_planes_before_relaxing": "Fe, Ni at 1.8 Å", "on_the_relaxed_bare_face": "each element's outermost atom lies at a depth of 0.0 Å for Fe and 1.8 Å for Ni", "note": "The lattice lengths are the unstrained crystal's, and the bare levels the strained film's.", "bare_work_function_eV": 4.69}, "fit": "4 cells of FeNi(001) on 1 of HfZrO₄(001), with [010] along [100], in 26.6 Å² and 80 atoms; the film is strained by +4.0% and +2.4% in the plane and −3.5% along its normal", "values": {"electron_barrier_eV": 1.35, "hole_barrier_eV": 4.02, "work_of_separation_J_per_m2": 1.97, "shortest_distance_across_A": 1.98, "interface_dipole_eV": 0.41}, "standard_errors": {"work_of_separation_J_per_m2": 0.06, "electron_barrier_eV": 0.1, "hole_barrier_eV": 0.1, "interface_dipole_eV": 0.2, "shortest_distance_across_A": 0.02}, "definitions": {"electron_barrier_eV": "The substrate's conduction edge less the Fermi level.", "hole_barrier_eV": "The Fermi level less the substrate's valence edge.", "work_of_separation_J_per_m2": "The energy to part the interface into two relaxed slabs, with the film still strained.", "shortest_distance_across_A": "The shortest distance between an atom of the substrate and one of the film.", "interface_dipole_eV": "How far joining raises the film's levels against the substrate's, from where a common vacuum level puts them.", "standard_errors": "Rough allowances for tied endings, a field in a slab, charge in r²SCAN's bands or a semimetal's gap on the k-mesh. They aren't statistical, and leave out the method's own error."}, "search": ["the learned potential PET-MAD, with D3's dispersion, relaxed 32 placings of 4 pairs of endings, and has a work of separation of 2.94 J/m² for this one", "HfZrO₄ ends, before relaxing and in one cell of its face, in O, ZrO at 0.8 Å, HfO at 1.6 Å, O₂ at 2.5 Å (the cut goes through a plane of O₂, and leaves it partly filled, with O)", "FeNi ends, before relaxing and in one cell of its face, in Fe, Ni at 1.8 Å", "HfZrO₄'s indices are on its ordered cell's axes, and its (001) is the (001) face of its parent baddeleyite", "the potential has no spin, and was given Cr in place of Fe", "in the search, magnetic FeNi kept its bulk's structure throughout"], "other_endings": ["in the same DFT with HfZrO₄ ending in O, HfO at 0.8 Å, ZrO at 1.5 Å, O₂ at 2.5 Å (the cut goes through a plane of O₂, and leaves it partly filled, with O), which ranks 0.00 J/m² behind: electron barrier 1.37 eV, hole barrier 4.00 eV, dipole +0.33 eV and work of separation 2.02 J/m², with a bare ionisation energy of 8.36 eV for HfZrO₄ and Fe–O nearest across (its joined cell's furthest atom, of O, moved 0.40 Å)", "in the same DFT with FeNi ending in Ni, Fe at 1.8 Å, which ranks 0.05 J/m² behind: electron barrier 1.55 eV, hole barrier 3.82 eV, dipole +0.01 eV and work of separation 1.86 J/m², with a bare work function of 4.49 eV for FeNi and Ni–O nearest across (its joined cell's furthest atom, of O, moved 0.29 Å)", "another pair of endings ties with the first, in this ranking or in the potential's alone, so its values could have come first"], "bonding": "shortest distance across 1.98 Å (Fe–O, the film's atom first); contacts within 1.17 times their covalent radii and 0.7 Å of both atoms' shortest: Fe–O 15.0 per nm² at 1.98–2.29 Å, Fe–Zr 3.8 per nm² at 2.78 Å", "magnetism": ["bulk FeNi is ferromagnetic, with 2.9 µB on Fe and 0.7 µB on Ni and 3.5 µB for each formula unit, which came lowest from 10 collinear starts in VASP's r²SCAN before it was relaxed, by 135 meV for each magnetic atom; longer and non-collinear orders weren't tried, and the real crystal's may differ", "in our DFT code's spheres, which differ from VASP's, its magnetic atoms nearest the interface have 2.9 µB on Fe, against 3.1 µB on Fe at the bare face; inside the slab they have 3.0 µB on Fe and 0.8 µB on Ni", "with spins started as in the bulk, the joined cell has 58.3 µB, and its parts 59.3"], "moments_of_the_structures_atoms_bohr_magnetons": [-0.0, -0.0, -0.0, -0.0, 0.0, 0.0, -0.0, 0.0, 0.0, -0.0, -0.0, 0.0, 0.0, 0.0, -0.0, 0.0, -0.0, 0.0, -0.0, -0.0, 0.0, -0.0, -0.0, -0.0, -0.0, -0.0, -0.0, -0.0, -0.0, -0.0, -0.0, -0.0, -0.0, -0.0, -0.0, 0.0, -0.0, -0.0, -0.0, -0.0, -0.0, -0.0, -0.0, -0.01, -0.04, -0.09, 0.04, 0.05, 0.84, 3.03, 0.83, 3.0, 0.83, 3.0, 0.87, 2.9, 0.84, 3.03, 0.82, 3.0, 0.82, 3.0, 0.87, 2.86, 0.84, 3.03, 0.82, 3.0, 0.83, 2.99, 0.86, 2.9, 0.84, 3.03, 0.82, 3.0, 0.83, 2.98, 0.86, 2.92], "structure": {"cell_A": [[5.118, 0.0, 0.0], [0.012, 5.194, 0.0], [0.0, 0.0, 48.0]], "symbols": "O O Zr Hf O O O O Hf Zr O O O O Zr Hf O O O O Hf Zr O O O O Zr Hf O O O O Hf Zr O O O O Zr Hf O O O O Hf Zr O O Ni Fe Ni Fe Ni Fe Ni Fe Ni Fe Ni Fe Ni Fe Ni Fe Ni Fe Ni Fe Ni Fe Ni Fe Ni Fe Ni Fe Ni Fe Ni Fe", "substrate_atoms": 48, "positions_from_the_learned_potential_A": [[2.81, 3.72, 7.06], [5.11, 1.07, 7.4], [1.57, 5.01, 7.96], [3.94, 2.48, 8.24], [0.36, 3.68, 8.72], [2.36, 1.36, 9.13], [2.75, 4.0, 9.63], [4.69, 1.72, 10.17], [1.27, 2.86, 10.54], [3.51, 0.26, 10.92], [0.07, 4.31, 11.29], [1.92, 1.36, 11.88], [2.39, 3.86, 12.19], [4.22, 0.89, 12.88], [0.84, 5.0, 13.15], [3.05, 2.41, 13.58], [4.78, 3.48, 13.86], [1.48, 1.3, 14.56], [1.98, 3.94, 14.78], [3.81, 1.76, 15.48], [0.41, 2.83, 15.76], [2.62, 0.24, 16.19], [4.36, 4.34, 16.46], [1.04, 1.37, 17.17], [1.56, 3.86, 17.39], [3.35, 0.88, 18.1], [5.09, 4.99, 18.38], [2.19, 2.4, 18.81], [3.91, 3.47, 19.08], [0.62, 1.28, 19.79], [1.12, 3.93, 20.0], [2.94, 1.75, 20.71], [4.67, 2.82, 20.98], [1.76, 0.23, 21.41], [3.5, 4.33, 21.69], [0.21, 1.36, 22.4], [0.69, 3.87, 22.68], [2.58, 0.98, 23.26], [4.21, 4.98, 23.62], [1.33, 2.37, 24.03], [2.92, 3.66, 24.55], [4.95, 1.23, 24.97], [0.23, 3.8, 25.36], [2.29, 1.52, 25.81], [3.82, 2.72, 26.31], [1.09, 0.09, 26.53], [2.59, 4.04, 27.41], [5.08, 1.52, 27.52], [5.12, 2.77, 40.94], [1.28, 1.47, 39.23], [5.12, 2.77, 37.53], [1.28, 1.47, 35.82], [5.12, 2.77, 34.12], [1.28, 1.47, 32.41], [5.12, 2.77, 30.71], [1.28, 1.47, 29.0], [2.56, 2.77, 40.94], [3.84, 1.47, 39.23], [2.56, 2.77, 37.53], [3.84, 1.47, 35.82], [2.56, 2.77, 34.12], [3.84, 1.47, 32.41], [2.56, 2.77, 30.71], [3.84, 1.47, 29.0], [5.12, 0.17, 40.94], [1.29, 4.06, 39.23], [5.12, 0.17, 37.53], [1.29, 4.06, 35.82], [5.12, 0.17, 34.12], [1.29, 4.06, 32.41], [5.12, 0.17, 30.71], [1.29, 4.06, 29.0], [2.56, 0.17, 40.94], [3.85, 4.06, 39.23], [2.56, 0.17, 37.53], [3.85, 4.06, 35.82], [2.56, 0.17, 34.12], [3.85, 4.06, 32.41], [2.56, 0.17, 30.71], [3.85, 4.06, 29.0]], "relaxed_positions_A": [[2.81, 3.72, 7.06], [5.11, 1.07, 7.4], [1.57, 5.01, 7.96], [3.94, 2.48, 8.24], [0.36, 3.68, 8.72], [2.36, 1.36, 9.13], [2.75, 4.0, 9.63], [4.69, 1.72, 10.17], [1.27, 2.86, 10.54], [3.51, 0.26, 10.92], [0.07, 4.31, 11.29], [1.92, 1.36, 11.88], [2.39, 3.86, 12.19], [4.22, 0.89, 12.88], [0.84, 5.0, 13.15], [3.05, 2.41, 13.58], [4.78, 3.48, 13.86], [1.48, 1.3, 14.56], [1.98, 3.94, 14.78], [3.81, 1.76, 15.48], [0.41, 2.83, 15.76], [2.62, 0.24, 16.19], [4.36, 4.34, 16.46], [1.04, 1.37, 17.17], [1.56, 3.86, 17.39], [3.35, 0.88, 18.1], [5.09, 4.99, 18.38], [2.19, 2.4, 18.81], [3.91, 3.47, 19.08], [0.62, 1.28, 19.79], [1.12, 3.93, 20.0], [2.94, 1.75, 20.71], [4.67, 2.82, 20.98], [1.76, 0.23, 21.41], [3.5, 4.33, 21.69], [0.21, 1.37, 22.38], [0.69, 3.87, 22.67], [2.56, 0.94, 23.27], [4.22, 4.97, 23.63], [1.34, 2.37, 24.03], [2.99, 3.58, 24.45], [4.96, 1.22, 24.94], [0.26, 3.81, 25.37], [2.24, 1.59, 25.85], [3.84, 2.72, 26.32], [1.08, 0.12, 26.56], [2.7, 4.16, 27.24], [4.83, 1.35, 27.51], [5.04, 2.8, 40.97], [1.2, 1.51, 39.27], [5.04, 2.8, 37.56], [1.2, 1.51, 35.85], [5.04, 2.8, 34.15], [1.2, 1.5, 32.43], [5.04, 2.83, 30.73], [1.15, 1.52, 29.09], [2.48, 2.8, 40.97], [3.76, 1.51, 39.27], [2.48, 2.8, 37.56], [3.76, 1.51, 35.85], [2.48, 2.8, 34.15], [3.77, 1.5, 32.43], [2.48, 2.82, 30.75], [3.67, 1.57, 29.1], [5.04, 0.21, 40.97], [1.21, 4.1, 39.27], [5.04, 0.21, 37.56], [1.21, 4.1, 35.85], [5.04, 0.21, 34.15], [1.2, 4.11, 32.45], [5.03, 0.18, 30.71], [1.27, 4.04, 29.03], [2.48, 0.21, 40.97], [3.76, 4.1, 39.27], [2.48, 0.21, 37.56], [3.76, 4.1, 35.85], [2.48, 0.21, 34.15], [3.76, 4.11, 32.45], [2.48, 0.2, 30.71], [3.83, 4.07, 28.95]], "largest_force_eV_per_A": 0.076}, "notes_on_the_results": {"warnings": ["HfZrO₄'s bare levels, and so the dipole, are those of its partly filled plane, and may be far from a real surface's. So may the line-up, where the crystals hardly bond."]}, "run_times": ["structure search with the learned potential PET-MAD and D3 (80 atoms): 212 s on 16 vCPUs (AMD EPYC).", "r²SCAN+rVV10 potentials and edges of a bulk crystal in our DFT code (12 atoms): 6 s on 16 vCPUs (AMD EPYC).", "HSE06 band edges of a bulk crystal in our DFT code (12 atoms): 9 s on 16 vCPUs (AMD EPYC).", "r²SCAN+rVV10 relaxation of a slab in our DFT code, 7 runs (32 to 80 atoms): 77 to 1,557 s each on 16 vCPUs (Intel Xeon).", "r²SCAN+rVV10 single point of a slab in our DFT code, 7 runs (32 to 80 atoms): 40 to 481 s each on 16 vCPUs (AMD EPYC, Intel Xeon)."]}